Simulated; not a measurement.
{"formula": "K3LaGe2O7", "space_group": "P6_3/mmc", "property": "orbital make-up of the electronic states", "method": {"name": "r²SCAN, with Löwdin's projections of the states", "program": "our DFT code", "known_error": "In our tests on 61 crystals, our DFT code and VASP agreed within 0.05 eV on a centre and 1 point on a share nine times in ten, but another choice of orbitals often changes a share by 10 to 60% of itself, and typically moves a centre by 0.1 eV, or by 0.3 for an early metal's d and 0.7 for a metal's p."}, "notes": ["Our DFT code projects the states on free atoms' orbitals, made orthogonal by Löwdin's method, and our own script averages over energy, so counts and shares are approximate.", "A shell's centre is the mean energy of the middle 80% of its filled states, over all its element's atoms, and its marks are the means around their 10% and 90% points. Its count includes its share of the bonds, so a formally empty shell has one too.", "What a shell has below the lowest energy that is counted, as in the 2s bands of N, O and F, is left out, so its count can be short.", "Energies are from the valence-band top, and states are counted down to −12 eV, or −17 for K 3p and Ge 4s. A shell may have gaps between its marks, so its centre is a mean and needn't be a level. Weight in a distant band can pull a mark far out, and the centre too.", "The shares of the highest filled and the lowest empty state are means over any states that are degenerate with them. Those within 0.3 eV can differ, since a flatter band nearby can outweigh that state.", "The d shell of La is wide enough to take in part of the neighbours' states, so its weight in the filled states can be too high.", "The f shell of La is empty in the free atom, so its count is mixed in from other states, and its weight in the filled states depends much on the projection.", "The remaining notes are on the crystal's structure and ground state.", "The gap in r²SCAN is typically 20 to 30% too narrow, by our tests."], "caution": "Some of these results are doubtful; see the notes after them.", "structure": {"cell": {"a": 6.095, "c": 15.143}, "sites": [["K", "2b", 0, 0, 0.25], ["K", "4f", "1/3", "2/3", 0.5819], ["La", "2a", 0, 0, 0], ["Ge", "4f", "1/3", "2/3", 0.1337], ["O", "2c", "1/3", "2/3", 0.25], ["O", "12k", 0.1769, 0.3538, 0.0972]], "relaxed_in": "r²SCAN", "starting_structure": "a guess, made by putting other elements into another crystal's structure, and relaxing or resizing it with learned potentials"}, "values": {"filled_shells": {"K 3p": {"electrons_per_atom": 6.0, "centre_eV": -12.25, "lower_mark_eV": -12.5, "upper_mark_eV": -12.0}, "La 5d": {"electrons_per_atom": 1.2, "centre_eV": -2.1, "lower_mark_eV": -4.5, "upper_mark_eV": -0.9}, "La 4f": {"electrons_per_atom": 0.3, "centre_eV": -1.24, "lower_mark_eV": -3.3, "upper_mark_eV": -0.4}, "Ge 4s": {"electrons_per_atom": 0.5, "centre_eV": -6.34, "lower_mark_eV": -9.1, "upper_mark_eV": -4.5}, "Ge 4p": {"electrons_per_atom": 1.0, "centre_eV": -3.21, "lower_mark_eV": -4.9, "upper_mark_eV": -1.8}, "O 2p": {"electrons_per_atom": 5.0, "centre_eV": -1.49, "lower_mark_eV": -4.2, "upper_mark_eV": -0.3}}, "shares_within_0.3_eV_of_the_valence_band_top_percent": {"O 2p": 98, "the rest": 2}, "shares_within_0.3_eV_of_the_conduction_band_bottom_percent": {"O 2p": 4, "Ge 4p": 2, "Ge 4s": 1, "La 5d": 1, "the rest": 92}, "shares_of_the_highest_filled_state_percent": {"O 2p": 99, "the rest": 1}, "shares_of_the_lowest_empty_state_percent": {"O 2p": 3, "Ge 4p": 1, "Ge 4s": 1, "the rest": 95}}, "ground_state": {"method": "r²SCAN", "program": "our DFT code", "energy_above_hull_meV_per_atom": 8, "magnetic_order": "none"}, "notes_on_the_results": {"notes": ["The highest energy at which K 3p holds most of the states is −11.89 eV, and the next band begins 4.25 eV above that.", "The rest of the states lies in shells that aren't named, such as most elements' outer s, or in no orbital, as between the atoms. At the conduction-band bottom it is so large that the named shells are a poor description. Most metals' empty p shells aren't projected on, so their neighbours' counts and shares take in part of that weight."]}, "run_times": {"this_property": ["Our DFT code, r²SCAN single point with density of states (26 atoms, 75 k-points, 484-point k-mesh for the density of states): 58 s on 16 vCPUs (Intel Xeon)."]}}